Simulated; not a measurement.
{"formula": "AsP2O7", "space_group": "P1", "property": "dielectric response", "method": {"name": "r²SCAN perturbation theory, at 0 K", "program": "dft", "known_error": "In our tests against measurements, in r²SCAN, electronic permittivities of main-group and closed-shell compounds were typically 4% too high (65 crystals), and static ones under 20 were 4% off (85, mostly measured at room temperature)."}, "notes": ["The indices and the reflectance, at normal incidence, hold well below the gap and above the vibrations, and the polarisability is by Clausius and Mossotti's relation. A single permittivity is a mean over directions, and the single index and the reflectance follow from the mean electronic permittivity. The principal indices are listed lowest first, and the birefringence is their spread.", "Tensors have x along a and y in the plane of a and b, and a Born tensor is that of the atom at its site's listed position, with a row for each direction of the field. An element's sites are numbered in the structure's order.", "The listed frequencies are harmonic, at Γ and transverse, with each degenerate set given once. Stability away from Γ wasn't calculated.", "The static permittivity is for a cell that keeps its shape, so it leaves out any part from a piezoelectric strain.", "The remaining notes are on the crystal's structure and ground state.", "The gap in r²SCAN is typically 20 to 30% too narrow, by our tests."], "values": {"static_permittivity": 9.04, "electronic_permittivity": 2.99, "ionic_permittivity": 6.05, "refractive_index": 1.73, "principal_refractive_indices": [1.687, 1.742, 1.76], "birefringence": 0.072, "reflectance_below_the_gap": 0.071, "electronic_polarisability_Å3_per_formula_unit": 11.9, "static_permittivity_tensor": [[10.8, -0.59, 1.66], [-0.59, 6.72, -1.42], [1.66, -1.42, 9.58]], "electronic_permittivity_tensor": [[3.07, 0.04, 0.05], [0.04, 2.89, -0.06], [0.05, -0.06, 3.03]], "born_charges_e": [{"site": "As1", "mean": 5.08, "tensor": [[5.46, 0.2, 0.57], [0.29, 4.77, -0.27], [-0.87, 0.06, 5.0]]}, {"site": "As2", "mean": 4.34, "tensor": [[4.66, -0.19, -0.23], [-0.04, 3.48, -0.47], [0.64, -0.7, 4.87]]}, {"site": "P1", "mean": 3.89, "tensor": [[3.86, 0.2, 0.52], [-0.13, 4.29, -0.66], [-0.46, -1.05, 3.52]]}, {"site": "P2", "mean": 3.74, "tensor": [[4.07, -0.02, -0.17], [-0.21, 3.78, -0.04], [0.5, 0.58, 3.37]]}, {"site": "P3", "mean": 3.9, "tensor": [[4.09, -0.09, -0.31], [0.19, 3.71, 1.09], [0.67, 0.92, 3.91]]}, {"site": "P4", "mean": 3.96, "tensor": [[4.24, 0.31, 0.26], [-0.19, 3.56, -1.14], [-0.24, -1.07, 4.08]]}, {"site": "O1", "mean": -1.97, "tensor": [[-1.12, -0.35, 0.1], [-0.44, -2.98, 1.29], [0.46, 1.45, -1.83]]}, {"site": "O2", "mean": -1.74, "tensor": [[-2.3, 0.68, -0.94], [0.72, -1.37, 0.63], [-0.75, 0.61, -1.54]]}, {"site": "O3", "mean": -1.84, "tensor": [[-2.86, -0.79, -0.71], [-0.59, -1.23, -0.12], [-0.75, -0.45, -1.43]]}, {"site": "O4", "mean": -1.7, "tensor": [[-2.38, -0.58, 0.45], [-0.32, -1.15, 0.44], [0.65, 0.44, -1.57]]}, {"site": "O5", "mean": -1.51, "tensor": [[-1.06, -0.16, -0.23], [-0.13, -1.93, -0.72], [-0.26, -0.75, -1.52]]}, {"site": "O6", "mean": -1.84, "tensor": [[-2.31, 0.71, 0.81], [0.81, -1.5, -0.75], [0.72, -0.6, -1.7]]}, {"site": "O7", "mean": -1.81, "tensor": [[-1.2, -0.24, -0.55], [-0.46, -1.44, -1.06], [-0.85, -0.86, -2.78]]}, {"site": "O8", "mean": -1.78, "tensor": [[-1.44, 0.81, -0.35], [0.85, -2.46, 0.73], [-0.39, 0.84, -1.45]]}, {"site": "O9", "mean": -1.68, "tensor": [[-2.02, 0.45, 0.77], [0.47, -1.26, -0.23], [0.69, -0.29, -1.75]]}, {"site": "O10", "mean": -1.96, "tensor": [[-2.51, -1.23, 0.89], [-1.01, -1.57, 0.7], [1.27, 1.12, -1.8]]}, {"site": "O11", "mean": -1.67, "tensor": [[-1.31, 0.66, 0.14], [0.63, -2.46, -0.34], [0.22, -0.46, -1.22]]}, {"site": "O12", "mean": -1.81, "tensor": [[-2.32, -0.82, -0.34], [-1.04, -1.71, -0.5], [-0.71, -0.69, -1.4]]}, {"site": "O13", "mean": -1.83, "tensor": [[-2.24, 0.61, -1.14], [0.8, -1.28, 0.7], [-1.06, 0.57, -1.96]]}, {"site": "O14", "mean": -1.78, "tensor": [[-1.3, -0.14, 0.47], [-0.19, -1.24, 0.7], [0.53, 0.34, -2.78]]}], "infrared_active_frequencies_cm-1": [61, 91, 106, 119, 147, 157, 170, 178, 203, 210, 221, 237, 249, 253, 258, 287, 293, 299, 316, 342, 352, 359, 379, 389, 412, 414, 420, 427, 452, 479, 490, 510, 522, 530, 536, 545, 590, 597, 606, 632, 641, 751, 776, 900, 908, 936, 986, 1001, 1016, 1023, 1046, 1053, 1086, 1142, 1201, 1207, 1305], "permittivity_that_each_adds": [0.23, 0.62, 0.17, 0.17, 0.19, 0.23, 0.29, 0.06, 0.06, 0.14, 0.57, 0.18, 0.34, 0.01, 0.04, 0.05, 0.12, 0.27, 0.42, 0.04, 0.12, 0.15, 0.01, 0.01, 0.02, 0.09, 0.06, 0.06, 0.06, 0.06, 0.01, 0.05, 0.05, 0.09, 0.01, 0.02, 0.0, 0.01, 0.02, 0.06, 0.01, 0.05, 0.01, 0.08, 0.03, 0.05, 0.21, 0.12, 0.04, 0.02, 0.02, 0.06, 0.04, 0.06, 0.02, 0.04, 0.02], "other_optical_frequencies_cm-1": [], "highest_polar_longitudinal_frequency_cm-1": 1330}, "structure": {"cell": {"a": 4.667, "b": 6.899, "c": 8.145, "alpha": 88.26, "beta": 89.16, "gamma": 72.87}, "sites": [["As", "1a", 0, 0, 0], ["As", "1a", 0.4807, 0.5653, 0.5154], ["P", "1a", 0.0272, 0.3782, 0.7637], ["P", "1a", 0.4215, 0.1995, 0.1957], ["P", "1a", 0.6228, 0.7565, 0.8367], ["P", "1a", 0.8432, 0.8276, 0.3274], ["O", "1a", 0.07, 0.1634, 0.8404], ["O", "1a", 0.0776, 0.8184, 0.4505], ["O", "1a", 0.1449, 0.1231, 0.1585], ["O", "1a", 0.3116, 0.4317, 0.7615], ["O", "1a", 0.331, 0.4066, 0.2543], ["O", "1a", 0.3778, 0.8229, 0.9667], ["O", "1a", 0.5118, 0.7703, 0.6611], ["O", "1a", 0.6045, 0.0475, 0.3353], ["O", "1a", 0.6259, 0.1647, 0.039], ["O", "1a", 0.6716, 0.6709, 0.3477], ["O", "1a", 0.7931, 0.5304, 0.8862], ["O", "1a", 0.8488, 0.8806, 0.8382], ["O", "1a", 0.8751, 0.3953, 0.5975], ["O", "1a", 0.9499, 0.8081, 0.1441]], "relaxed_in": "r²SCAN", "starting_structure": "a guess, made by putting other elements into another crystal's structure, and relaxing or resizing it with learned potentials"}, "ground_state": {"method": "r²SCAN", "program": "dft", "energy_above_hull_meV_per_atom": 3, "magnetic_order": "none"}, "notes_on_the_results": {"notes": ["Of the 6.05 that the ions add to the mean permittivity, 0.62 comes from the vibration at 91 cm⁻¹ (kinetic energy 71% O and 23% As) and 0.57 from that at 221 cm⁻¹ (48% O, 36% As and 15% P). The lowest vibration that adds 0.1 or more is at 61 cm⁻¹ (67% O and 26% P), and adds 0.23. The polar vibrations' mean frequency, weighted by what each adds and taken over inverse squares, is 159 cm⁻¹.", "The lowest optical vibration's kinetic energy is 67% O and 26% P, and the highest one's 59% O and 41% P."]}, "run_times": {"this_property": ["r²SCAN DFPT Γ-point phonons, permittivity and Born charges with their ground state (20 atoms, 48 k-points, further k-points of its own for the field's response): 76 s on 16 vCPUs (AMD EPYC)."]}}